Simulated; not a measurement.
{"formula": "Ca2Sb3", "space_group": "Pnna", "property": "orbital make-up of the electronic states", "method": {"name": "r²SCAN+rVV10, with Löwdin's projections of the states", "program": "our DFT code", "known_error": "In our tests on 61 crystals, our DFT code and VASP agreed within 0.05 eV on a centre and 1 point on a share nine times in ten, but another choice of orbitals often changes a share by 10 to 60% of itself, and typically moves a centre by 0.1 eV, or by 0.3 for an early metal's d and 0.7 for a metal's p."}, "notes": ["Our DFT code projects the states on free atoms' orbitals, made orthogonal by Löwdin's method, and our own script averages over energy, so counts and shares are approximate.", "A shell's centre is the mean energy of the middle 80% of its filled states, over all its element's atoms, and its marks are the means around their 10% and 90% points. Its count includes its share of the bonds, so a formally empty shell has one too.", "Energies are from the Fermi level, and states are counted down to −17 eV. A shell may have gaps between its marks, so its centre is a mean and needn't be a level. Weight in a distant band can pull a mark far out, and the centre too.", "Densities of states are of both spins, and are converged to about 5%, except beside narrow peaks and in dips. Those at the Fermi level are averaged over about 0.1 eV, so beside a steep edge they take in its tail.", "The rest of the states lies in shells that aren't named, such as most elements' outer s, or in no orbital, as between the atoms. Most metals' empty p shells aren't projected on, so their neighbours' counts and shares take in part of that weight.", "The empty d shell of Ca is projected on for the shares, and not for the counts.", "The d shell of Ca is wide enough to take in part of the neighbours' states, so its weight at the Fermi level can be too high.", "These states are calculated without spin–orbit coupling, which would split Sb 5p."], "values": {"filled_shells": {"Sb 5s": {"electrons_per_atom": 1.8, "centre_eV": -9.19, "lower_mark_eV": -11.1, "upper_mark_eV": -4.9}, "Sb 5p": {"electrons_per_atom": 4.0, "centre_eV": -2.55, "lower_mark_eV": -5.5, "upper_mark_eV": -0.8}}, "states_at_the_fermi_level_per_eV_per_atom": 0.2, "mean_states_per_eV_per_atom_in_ranges_from_the_fermi_level": {"−1.5 to 0 eV": 0.51, "−0.3 to 0 eV": 0.22, "0 to 0.3 eV": 0.22, "0 to 1.5 eV": 0.3}, "shares_at_the_fermi_level_percent": {"Sb 5p": 67, "Ca 3d": 18, "Sb 5s": 9, "the rest": 5}, "states_at_the_fermi_level_per_eV_per_atom_of_its_element": {"Ca 3d": 0.092, "Sb 5s": 0.03, "Sb 5p": 0.22}}, "structure": {"cell": {"a": 14.552, "b": 6.433, "c": 6.232}, "sites": [["Ca", "4c", 0.25, 0, 0.0627], ["Ca", "4d", -0.0006, 0.25, 0.25], ["Sb", "4d", 0.4248, 0.25, 0.25], ["Sb", "8e", 0.1549, 0.0668, 0.5804]], "relaxed_in": "r²SCAN+rVV10", "starting_structure": "a guess, made by putting other elements into another crystal's structure, and relaxing or resizing it with learned potentials"}, "ground_state": {"method": "r²SCAN+rVV10", "program": "our DFT code", "energy_above_hull_meV_per_atom": 0, "magnetic_order": "none"}, "notes_on_the_results": {"notes": ["Within 1.5 eV of the Fermi level the density of states, per eV and atom and averaged over about 0.1 eV, is highest (0.79) at −1.25 eV. Within 1.5 eV of the Fermi level it is lowest (0.19) at +0.75 eV."]}, "run_times": {"this_property": ["Our DFT code, r²SCAN+rVV10 single point with density of states, 2 runs (20 atoms, 108 k-points, 550-point k-mesh for the density of states): 79 s each on 16 vCPUs (AMD EPYC).", "Of these, the runs added for the analysis of the shells (methods run: r²SCAN+rVV10) used 21 vCPU-minutes.", "Of these, the runs added for the analysis of the Fermi level (methods run: r²SCAN+rVV10) used 21 vCPU-minutes.", "A calculation may also rest on runs that weren't added for it."]}}